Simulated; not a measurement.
{"series": "Adsorption of ammonia and the primary amines, RNH2, on bare monoclinic ZrO₂(-111), beyond DFT", "what_changes": "the group R", "about": "These values are gathered from the members' own records, and the series may have further members that aren't given here. A pair of members is compared in the methods that have both. The methods disagree on it if two put it in opposite orders, each by more than any stated margin, and it's otherwise too close to tell if one is within that margin. Signs are counted likewise. A percentage is null where the mean size is within the margin. Agreement between methods doesn't show that they're right.", "quantities": [{"quantity": "adsorption energy, in eV", "methods_and_checks": ["Plane-wave PAW DFT, with one adsorbate in a periodic slab's cell. A learned potential proposed the poses, r²SCAN+rVV10 relaxed the best, and the other functionals took its lowest structure, which they relaxed again on metals and left as it was elsewhere, so another form may be lower in them. Each value is for the lowest structure found in which the adsorbate stays whole, counted from the clean slab and the free adsorbate, and is negative for binding. A member that reacted in every start, or in effect in its lowest structure, is missing. Reactions weren't searched for and no barrier was calculated, so a member with no remark on a lower product may be only metastable too. Members can also differ in their cell, as each one's coverage shows, and unlike surfaces in their slab's thickness and in how fully they're ended. The methods beyond DFT are single points on r²SCAN+rVV10's structures. The RPA takes the whole slab and PBEsol's orbitals, and rSE adds renormalised single excitations. A CCSD(T)-corrected value is RPA+rSE's on the slab, or failing that r²SCAN+rVV10's, plus CCSD(T)'s difference from it on a capped cluster."], "members": [{"member": "NH3", "note": "0.8 per nm²; N bonded to the surface's Zr at 2.38 Å, hydrogen-bonded; in RPA+rSE its class is unchecked against measurements", "RPA+rSE": -1.33, "RPA": -1.23, "r²SCAN+rVV10": -1.32, "rev-vdW-DF2": -1.21, "RPBE-D3": -1.13, "HSE06-D3": -1.3, "ωB97M-V": -1.34}, {"member": "MeNH2", "note": "0.8 per nm²; N bonded to the surface's Zr at 2.38 Å, hydrogen-bonded; in RPA+rSE its class is unchecked against measurements", "RPA+rSE": -1.5, "RPA": -1.37, "r²SCAN+rVV10": -1.49, "rev-vdW-DF2": -1.36, "RPBE-D3": -1.32, "HSE06-D3": -1.51, "ωB97M-V": -1.53}, {"member": "aniline", "note": "0.8 per nm²; N bonded to the surface's Zr at 2.48 Å, hydrogen-bonded; in RPA+rSE its class is unchecked against measurements", "RPA+rSE": -1.75, "RPA": -1.56, "r²SCAN+rVV10": -1.69, "rev-vdW-DF2": -1.46, "RPBE-D3": -1.48, "HSE06-D3": -1.84, "ωB97M-V": -1.86}], "agreement": {"margin": 0.05, "all methods": {"on_each_member's_sign": {"agree": 3, "disagree": 0}, "on_each_pair's_order": {"agree": 3, "disagree": 0}}, "RPA against RPA+rSE": {"on_each_member's_sign": {"agree": 3, "disagree": 0}, "on_each_pair's_order": {"agree": 3, "disagree": 0}, "mean_difference": 0.14, "mean_absolute_difference_as_percent_of_the_mean_size": 9.2, "mean_absolute_difference_in_changes_between_members_as_percent_of_their_mean_size": 21.4}, "r²SCAN+rVV10 against RPA+rSE": {"on_each_member's_sign": {"agree": 3, "disagree": 0}, "on_each_pair's_order": {"agree": 3, "disagree": 0}, "mean_difference": 0.0267, "mean_absolute_difference_as_percent_of_the_mean_size": 1.7, "mean_absolute_difference_in_changes_between_members_as_percent_of_their_mean_size": 11.9}, "rev-vdW-DF2 against RPA+rSE": {"on_each_member's_sign": {"agree": 3, "disagree": 0}, "on_each_pair's_order": {"agree": 3, "disagree": 0}, "mean_difference": 0.183, "mean_absolute_difference_as_percent_of_the_mean_size": 12.0, "mean_absolute_difference_in_changes_between_members_as_percent_of_their_mean_size": 40.5}, "RPBE-D3 against RPA+rSE": {"on_each_member's_sign": {"agree": 3, "disagree": 0}, "on_each_pair's_order": {"agree": 3, "disagree": 0}, "mean_difference": 0.217, "mean_absolute_difference_as_percent_of_the_mean_size": 14.2, "mean_absolute_difference_in_changes_between_members_as_percent_of_their_mean_size": 21.4}, "HSE06-D3 against RPA+rSE": {"on_each_member's_sign": {"agree": 3, "disagree": 0}, "on_each_pair's_order": {"agree": 3, "disagree": 0}, "mean_difference": -0.0233, "mean_absolute_difference_as_percent_of_the_mean_size": 2.8, "mean_absolute_difference_in_changes_between_members_as_percent_of_their_mean_size": 28.6}, "ωB97M-V against RPA+rSE": {"on_each_member's_sign": {"agree": 3, "disagree": 0}, "on_each_pair's_order": {"agree": 3, "disagree": 0}, "mean_difference": -0.05, "mean_absolute_difference_as_percent_of_the_mean_size": 3.3, "mean_absolute_difference_in_changes_between_members_as_percent_of_their_mean_size": 23.8}}}]}